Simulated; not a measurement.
{"formula": "Ba2LuInS5", "space_group": "Cmc2_1", "property": "Bader charges", "method": {"name": "r²SCAN+rVV10, with Bader's analysis of the density", "program": "our DFT code", "known_error": "In our tests on over 100 crystals, our DFT code's and VASP's mean charges of an element differed by 0.01 e in the median, and by about 0.3 e at most, in perchlorates, where our DFT code's match a calculation with all the electrons."}, "notes": ["Sites are numbered by element in the order of the structure's list, and are given only where an element's atoms differ by 0.05 e or more.", "A Bader charge is not an oxidation state: in a salt it's usually smaller, and in an alloy it also counts how the atoms share the space.", "Our own script averages the atoms' charges, and gives any maximum of the density on a bond between two like atoms of a non-metal or metalloid to those atoms.", "The remaining notes are on the crystal's structure and ground state.", "The gap in r²SCAN+rVV10 is typically 20 to 30% too narrow, by our tests."], "values": {"mean_charges_e": {"Ba": 1.49, "Lu": 1.98, "In": 1.3, "S": -1.25}, "charges_of_unlike_sites_e": {"S1": -1.04, "S2": -1.37, "S3": -1.31, "S4": -1.38, "S5": -1.15}, "mean_basin_volumes_Å3": {"Ba": 25.8, "Lu": 14.2, "In": 17.9, "S": 30.2}}, "structure": {"cell": {"a": 4.078, "b": 17.915, "c": 12.858}, "sites": [["Ba", "4a", 0, 0.1159, 0], ["Ba", "4a", 0, 0.1352, 0.3713], ["Lu", "4a", 0, 0.2124, 0.6642], ["In", "4a", 0, 0.4501, 0.2405], ["S", "4a", 0, 0.0531, 0.6306], ["S", "4a", 0, 0.2894, 0.0302], ["S", "4a", 0, 0.3137, 0.3062], ["S", "4a", 0, 0.3555, 0.6822], ["S", "4a", 0, 0.4948, 0.9105]], "relaxed_in": "r²SCAN+rVV10", "starting_structure": "a guess, made by putting other elements into a known structure and scaling its cell"}, "ground_state": {"method": "r²SCAN+rVV10", "program": "our DFT code", "energy_above_hull_meV_per_atom": 6, "magnetic_order": "none"}, "run_times": {"this_property": ["Our DFT code, r²SCAN+rVV10 single point with Bader charges (18 atoms, 120 k-points): 14 s on 16 vCPUs (AMD EPYC)."]}}